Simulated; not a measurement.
{"series": "Core-level shifts of the host's atoms around a guest on a site of As in zinc-blende BAs", "what_changes": "the guest and the charge, and with them at times the shape or the kind of site", "about": "These values are gathered from the members' own records, and the series may have further members that aren't given here. A pair of members is compared in the methods that have both. The methods disagree on it if two put it in opposite orders, each by more than any stated margin, and it's otherwise too close to tell if one is within that margin. Signs are counted likewise. A percentage is null where the mean size is within the margin. Agreement between methods doesn't show that they're right.", "quantities": [{"quantity": "the B 1s shift of the defect's own B, or else of the one whose bonds it changes most, or if our count of bonds finds none, of the one within 5.5 Å that has the largest initial-state shift, against its own site in the perfect crystal (or, if it's on none, the mean of the sites), in eV", "methods_and_checks": ["Each is a ΔSCF shift in VASP, with a whole core hole, on r²SCAN's structure in a cell of 216 sites, and is positive for a higher binding energy. A small v is a vacancy. This method missed its lab check: r²SCAN's shifts of hosts' atoms were a mean 56% off those measured for the same bonds at surfaces, at interfaces and in films, mostly too large at charged defects and too small at neutral ones, and its shifts of guests were 89% off. That of Si–H in silicon had the wrong sign, and no metal's line was checked. In our test on one pair of gas molecules, the frozen core of this PAW file for B made the B 1s shift 7% larger than all-electron ΔSCF's in PySCF. With one k-point, atoms that should be alike beside a deep defect in silicon can differ in their places and shifts, and the most shifted of them is the one given. This host has shown the same error."], "members": [{"member": "C_As(-1)", "note": "The B is on or near a site of its own, 1.7 Å from the nearest part of the defect, and has 1 C at 1.73 Å and 3 As at 2.14 Å.", "r²SCAN": -0.13, "HSE06": -0.11, "PBEsol": -0.14}, {"member": "Si_As(-1)", "note": "The B is on or near a site of its own, 2.0 Å from the nearest part of the defect, and has 1 Si at 2.03 Å and 3 As at 2.07 Å.", "r²SCAN": -1.11, "HSE06": -1.13, "PBEsol": -1.05}], "agreement": {"margin": 0.1, "all methods": {"on_each_member's_sign": {"agree": 2, "disagree": 0}, "on_each_pair's_order": {"agree": 1, "disagree": 0}}, "HSE06 against r²SCAN": {"on_each_member's_sign": {"agree": 2, "disagree": 0}, "on_each_pair's_order": {"agree": 1, "disagree": 0}, "mean_difference": 0.0, "mean_absolute_difference_as_percent_of_the_mean_size": 3.2, "mean_absolute_difference_in_changes_between_members_as_percent_of_their_mean_size": 4.1}, "PBEsol against r²SCAN": {"on_each_member's_sign": {"agree": 2, "disagree": 0}, "on_each_pair's_order": {"agree": 1, "disagree": 0}, "mean_difference": 0.025, "mean_absolute_difference_as_percent_of_the_mean_size": 5.6, "mean_absolute_difference_in_changes_between_members_as_percent_of_their_mean_size": 7.1}}}, {"quantity": "the As 3d shift of any As that is bonded to H, or else of the defect's own As, or else of the one whose bonds it changes most, or if our count of bonds finds none, of the one within 5.5 Å that has the largest initial-state shift, against its own site in the perfect crystal (or, if it's on none, the mean of the sites), in eV", "methods_and_checks": ["Each is a ΔSCF shift in VASP, with a whole core hole, on r²SCAN's structure in a cell of 216 sites, and is positive for a higher binding energy. A small v is a vacancy. This method missed its lab check: r²SCAN's shifts of hosts' atoms were a mean 56% off those measured for the same bonds at surfaces, at interfaces and in films, mostly too large at charged defects and too small at neutral ones, and its shifts of guests were 89% off. That of Si–H in silicon had the wrong sign, and no metal's line was checked. This PAW file for As freezes the shallow 3d shell that holds the hole, which can put its shifts off, above all beside O or F. With one k-point, atoms that should be alike beside a deep defect in silicon can differ in their places and shifts, and the most shifted of them is the one given. This host has shown the same error."], "members": [{"member": "C_As(-1)", "note": "The As is on or near a site of its own, 3.3 Å from the nearest part of the defect, and has 4 B at 2.06 to 2.14 Å. It was chosen for its initial-state shift.", "r²SCAN": -0.49, "HSE06": -0.5, "PBEsol": -0.47}, {"member": "Si_As(-1)", "note": "The As is on or near a site of its own, 3.4 Å from the nearest part of the defect, and has 4 B at 2.07 Å. It was chosen for its initial-state shift.", "r²SCAN": -0.46, "HSE06": -0.47, "PBEsol": -0.45}], "agreement": {"margin": 0.1, "all methods": {"on_each_member's_sign": {"agree": 2, "disagree": 0}, "on_each_pair's_order": {"agree": 0, "disagree": 0, "too_close_to_tell": 1}}, "HSE06 against r²SCAN": {"on_each_member's_sign": {"agree": 2, "disagree": 0}, "on_each_pair's_order": {"agree": 0, "disagree": 0, "too_close_to_tell": 1}, "mean_difference": -0.01, "mean_absolute_difference_as_percent_of_the_mean_size": 2.1, "mean_absolute_difference_in_changes_between_members_as_percent_of_their_mean_size": null}, "PBEsol against r²SCAN": {"on_each_member's_sign": {"agree": 2, "disagree": 0}, "on_each_pair's_order": {"agree": 0, "disagree": 0, "too_close_to_tell": 1}, "mean_difference": 0.015, "mean_absolute_difference_as_percent_of_the_mean_size": 3.2, "mean_absolute_difference_in_changes_between_members_as_percent_of_their_mean_size": null}}}]}